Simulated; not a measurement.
{"material": "F-43m AlAs(110) on F-43m BP(110)", "family": "junctions of semiconductors and insulators", "design": {"substrate": "BP", "film": "AlAs", "fit": 1}, "method": "One abrupt interface between two stoichiometric slabs in vacuum, at 0 K, with the film strained to the substrate. Indices are on the axes of each space group's standard setting. Each crystal was relaxed beforehand in r²SCAN+rVV10 in VASP. The learned potential PET-MAD ranked its faces and endings, and with D3 chose the arrangement, and but for magnetic metals and some other magnets set the film's thinning and inner displacements and each slab's far face, which DFT holds as they are. r²SCAN+rVV10 in our DFT code (PAW, 480 eV, dipole correction) relaxed up to 6 Å on each side of the interface, and the same atoms of each slab alone, for up to three pairs of endings. The values are those of the pair with the highest work of separation less the cost of its two cuts, which is the potential's less what the bare slabs gain in DFT. Band edges are those of the unstrained bulk crystals in HSE06, plus any spin–orbit shift from r²SCAN in VASP, lined up by the atoms' potentials in each slab's middle, and followed to the interface along any field there.", "check_against_measurements": {"summary": "The valence offsets were compared with published measurements on 103 pairs, whatever face was measured, and the conduction offsets on 40, many of them derived from measured gaps. They were 0.91 and 0.93 eV off (root mean square). Half of the valence offsets were within 0.38 eV, but 19 missed by over 1 eV, and the worst by 3.9 eV. Sorted afterwards, those with a face that is said to be made neutral by a partly filled plane, or with a warning of a field, did no better than predicting no change, and those with a gap of over 6 eV were about 1.2 eV off. The work and the dipole are unchecked. About a fifth of the library was added after this comparison: most of its magnets, ordered alloys and semimetals, every crystal of over 24 atoms, and those with Pr, Nd or a noble gas.", "properties": {"valence offset": {"bar": "missed, with a mean error in a change of 0.92 eV, against a bar of 0.35 and 1.76 for predicting no change", "least_change_taken_as_resolved": "0.95 eV"}, "conduction offset": {"bar": "missed, with a mean error in a change of 0.70 eV, against a bar of 0.35 and 1.42 for predicting no change", "least_change_taken_as_resolved": "0.95 eV"}}}, "known_limit": "Our DFT code often warns that a k-mesh, which is shifted off Γ, lacks the crystal's symmetry. For 107 bulk crystals with that warning, the HSE06 gaps were within 0.1 eV of VASP's. Its effect on the slabs is untested.", "warnings": ["Nothing tests how far the two crystals would react in time, or whether this interface could be grown. Other faces, endings or oxygen contents can give very different values."], "substrate": {"formula": "BP", "space_group": "F-43m", "lattice_lengths_A": [4.527, 4.527, 4.527], "face": "(110)", "cells_in_the_ending": 1, "outer_planes_before_relaxing": "BP, BP at 1.6 Å", "on_the_relaxed_bare_face": "each element's outermost atom lies at a depth of 0.0 Å for P and 0.5 Å for B", "hse06_gap_eV": 1.95, "r2scan_rvv10_gap_without_spin_orbit_coupling_eV": 1.38, "spin_orbit_coupling_included": false, "bare_ionisation_energy_eV": 6.09, "bare_electron_affinity_eV": 4.14}, "film": {"formula": "AlAs", "space_group": "F-43m", "lattice_lengths_A": [5.667, 5.667, 5.667], "face": "(110)", "cells_in_the_ending": 1, "outer_planes_before_relaxing": "AlAs, AlAs at 2.0 Å", "on_the_relaxed_bare_face": "each element's outermost atom lies at a depth of 0.0 Å for As and 0.7 Å for Al", "note": "The lattice lengths are the unstrained crystal's, and the bare levels the strained film's.", "hse06_gap_eV": 1.98, "r2scan_rvv10_gap_without_spin_orbit_coupling_eV": 1.76, "spin_orbit_coupling_included": true, "bare_ionisation_energy_eV": 5.65, "bare_electron_affinity_eV": 3.67}, "fit": "2 cells of AlAs(110) on 3 of BP(110), with [001] along [1-1-2], in 43.5 Å² and 120 atoms; the film is strained by −2.2% and −2.2% in the plane and +1.5% along its normal", "values": {"valence_offset_eV": -0.57, "conduction_offset_eV": -0.55, "work_of_separation_J_per_m2": 1.62, "shortest_distance_across_A": 2.07, "interface_dipole_eV": -1.01, "alignment": "staggered (type II), with the lower conduction edge in AlAs and the higher valence edge in BP"}, "standard_errors": {}, "definitions": {"valence_offset_eV": "The film's valence edge less the substrate's.", "conduction_offset_eV": "The film's conduction edge less the substrate's.", "work_of_separation_J_per_m2": "The energy to part the interface into two relaxed slabs, with the film still strained.", "shortest_distance_across_A": "The shortest distance between an atom of the substrate and one of the film.", "interface_dipole_eV": "How far joining raises the film's levels against the substrate's, from where a common vacuum level puts them."}, "search": ["the learned potential PET-MAD, with D3's dispersion, relaxed 32 placings, and has a work of separation of 1.60 J/m² for this one", "BP ends, before relaxing and in one cell of its face, in BP, BP at 1.6 Å", "AlAs ends, before relaxing and in one cell of its face, in AlAs, AlAs at 2.0 Å"], "other_endings": [], "bonding": "shortest distance across 2.07 Å (As–B, the film's atom first); contacts within 1.17 times their covalent radii and 0.7 Å of both atoms' shortest: As–B 4.6 per nm² at 2.07–2.27 Å, Al–B 2.3 per nm² at 2.18 Å, Al–P 4.6 per nm² at 2.29–2.52 Å, As–P 2.3 per nm² at 2.43 Å", "structure": {"cell_A": [[3.201, 4.527, 0.0], [-6.402, 4.527, 0.0], [0.0, 0.0, 53.76]], "symbols": "B P B P B P B P B P B P B P B P B P B P B P B P B P B P B P B P B P B P B P B P B P B P B P B P B P B P B P B P B P B P B P B P B P B P B P B P B P B P B P B P B P B P Al As Al As Al As Al As Al As Al As Al As Al As Al As Al As Al As Al As Al As Al As Al As Al As Al As Al As", "substrate_atoms": 84, "positions_from_the_learned_potential_A": [[-1.6, 6.56, 7.76], [-3.2, 5.61, 7.29], [-3.2, 4.53, 9.01], [-4.8, 3.43, 9.03], [-1.6, 6.79, 10.64], [-3.2, 5.66, 10.63], [-3.2, 4.53, 12.23], [-1.6, 7.92, 12.23], [-1.6, 6.79, 13.83], [-3.2, 5.66, 13.83], [-3.2, 4.53, 15.43], [-4.8, 3.4, 15.43], [-1.6, 6.79, 17.03], [-3.2, 5.66, 17.03], [-3.2, 4.53, 18.63], [-4.8, 3.4, 18.63], [-1.6, 6.79, 20.23], [-3.2, 5.66, 20.23], [-3.2, 4.53, 21.84], [-4.8, 3.4, 21.84], [-1.6, 6.78, 23.43], [-3.21, 5.65, 23.45], [-3.22, 4.52, 25.06], [-1.62, 7.91, 25.03], [-1.65, 6.79, 26.63], [-3.21, 5.61, 26.71], [-3.22, 4.34, 28.3], [-1.64, 7.84, 28.3], [-4.8, 6.56, 7.76], [0.0, 1.09, 7.29], [0.0, 0.0, 9.01], [1.6, 3.43, 9.03], [-4.8, 6.79, 10.64], [0.0, 1.13, 10.63], [0.0, 0.0, 12.23], [1.6, 3.4, 12.23], [1.6, 2.26, 13.83], [-0.0, 1.13, 13.83], [0.0, 0.0, 15.43], [1.6, 3.4, 15.43], [1.6, 2.26, 17.03], [-0.0, 1.13, 17.03], [0.0, 0.0, 18.63], [1.6, 3.4, 18.63], [1.6, 2.26, 20.23], [-0.0, 1.13, 20.23], [0.0, 0.0, 21.84], [1.6, 3.4, 21.84], [-4.8, 6.79, 23.44], [0.0, 1.14, 23.43], [-6.39, 4.53, 25.02], [1.62, 3.4, 25.04], [1.62, 2.29, 26.66], [0.04, 1.15, 26.6], [-0.02, 0.09, 28.21], [1.58, 3.56, 28.2], [-1.6, 2.03, 7.76], [0.0, 5.61, 7.29], [0.0, 4.53, 9.01], [-1.6, 3.43, 9.03], [-1.6, 2.26, 10.64], [0.0, 5.66, 10.63], [-0.0, 4.53, 12.23], [-1.6, 3.4, 12.23], [-1.6, 2.26, 13.83], [-0.0, 5.66, 13.83], [-0.0, 4.53, 15.43], [-1.6, 3.4, 15.43], [-1.6, 2.26, 17.03], [-0.0, 5.66, 17.03], [-0.0, 4.53, 18.63], [-1.6, 3.4, 18.63], [-1.6, 2.26, 20.23], [-0.0, 5.66, 20.23], [-0.0, 4.53, 21.84], [-1.6, 3.4, 21.84], [-1.6, 2.26, 23.42], [-0.0, 5.66, 23.43], [-0.0, 4.53, 25.02], [-1.6, 3.4, 25.02], [-1.58, 2.23, 26.57], [-0.03, 5.68, 26.61], [-0.06, 4.61, 28.21], [-1.5, 3.32, 28.17], [-4.6, 6.89, 45.77], [-0.47, 2.54, 46.47], [-1.13, 1.6, 44.3], [-3.56, 8.36, 44.17], [-4.35, 7.24, 42.15], [-0.37, 2.67, 42.19], [-1.14, 1.59, 40.14], [-3.56, 8.36, 40.14], [-4.34, 7.25, 38.11], [-0.36, 2.7, 38.11], [-1.14, 1.59, 36.08], [-3.56, 8.36, 36.08], [-4.32, 7.25, 34.07], [-0.33, 2.71, 34.02], [-1.2, 1.49, 32.08], [-3.55, 8.29, 32.02], [1.7, 2.51, 30.23], [-0.6, 1.69, 29.7], [-1.4, 4.63, 45.77], [-3.67, 4.8, 46.47], [-4.33, 3.87, 44.3], [-0.35, 6.09, 44.17], [-1.15, 4.97, 42.15], [-3.58, 4.94, 42.19], [-4.34, 3.86, 40.14], [-0.36, 6.09, 40.14], [-1.14, 4.99, 38.11], [-3.56, 4.96, 38.11], [-4.34, 3.86, 36.08], [-0.36, 6.09, 36.08], [-1.18, 4.98, 34.06], [-3.59, 4.97, 34.06], [-4.28, 3.86, 32.01], [-0.35, 6.11, 32.06], [-0.99, 5.87, 29.72], [-3.26, 5.14, 30.19]], "relaxed_positions_A": [[-1.6, 6.56, 7.76], [-3.2, 5.61, 7.29], [-3.2, 4.53, 9.01], [-4.8, 3.43, 9.03], [-1.6, 6.79, 10.64], [-3.2, 5.66, 10.63], [-3.2, 4.53, 12.23], [-1.6, 7.92, 12.23], [-1.6, 6.79, 13.83], [-3.2, 5.66, 13.83], [-3.2, 4.53, 15.43], [-4.8, 3.4, 15.43], [-1.6, 6.79, 17.03], [-3.2, 5.66, 17.03], [-3.2, 4.53, 18.63], [-4.8, 3.4, 18.63], [-1.6, 6.79, 20.23], [-3.2, 5.66, 20.23], [-3.2, 4.53, 21.84], [-4.8, 3.4, 21.84], [-1.6, 6.78, 23.44], [-3.2, 5.65, 23.45], [-3.21, 4.51, 25.06], [-1.61, 7.91, 25.04], [-1.64, 6.79, 26.63], [-3.2, 5.61, 26.7], [-3.21, 4.34, 28.29], [-1.63, 7.85, 28.3], [-4.8, 6.56, 7.76], [0.0, 1.09, 7.29], [0.0, 0.0, 9.01], [1.6, 3.43, 9.03], [-4.8, 6.79, 10.64], [0.0, 1.13, 10.63], [0.0, 0.0, 12.23], [1.6, 3.4, 12.23], [1.6, 2.26, 13.83], [0.0, 1.13, 13.83], [0.0, 0.0, 15.43], [1.6, 3.4, 15.43], [1.6, 2.26, 17.03], [0.0, 1.13, 17.03], [0.0, 0.0, 18.63], [1.6, 3.4, 18.63], [1.6, 2.26, 20.23], [0.0, 1.13, 20.23], [0.0, 0.0, 21.84], [1.6, 3.4, 21.84], [-4.8, 6.8, 23.44], [0.0, 1.14, 23.43], [-6.39, 4.53, 25.02], [1.62, 3.4, 25.04], [1.62, 2.29, 26.67], [0.04, 1.15, 26.61], [-0.01, 0.09, 28.23], [1.59, 3.56, 28.21], [-1.6, 2.03, 7.76], [0.0, 5.61, 7.29], [0.0, 4.53, 9.01], [-1.6, 3.43, 9.03], [-1.6, 2.26, 10.64], [0.0, 5.66, 10.63], [0.0, 4.53, 12.23], [-1.6, 3.4, 12.23], [-1.6, 2.26, 13.83], [0.0, 5.66, 13.83], [0.0, 4.53, 15.43], [-1.6, 3.4, 15.43], [-1.6, 2.26, 17.03], [0.0, 5.66, 17.03], [0.0, 4.53, 18.63], [-1.6, 3.4, 18.63], [-1.6, 2.26, 20.23], [0.0, 5.66, 20.23], [0.0, 4.53, 21.84], [-1.6, 3.4, 21.84], [-1.6, 2.26, 23.43], [0.0, 5.66, 23.43], [-0.0, 4.53, 25.03], [-1.6, 3.4, 25.02], [-1.59, 2.23, 26.58], [-0.03, 5.68, 26.61], [-0.06, 4.61, 28.22], [-1.5, 3.33, 28.16], [-4.62, 6.89, 45.8], [-0.49, 2.54, 46.51], [-1.14, 1.61, 44.34], [-3.57, 8.36, 44.2], [-4.37, 7.24, 42.18], [-0.39, 2.68, 42.23], [-1.15, 1.6, 40.18], [-3.57, 8.36, 40.18], [-4.35, 7.25, 38.14], [-0.37, 2.7, 38.14], [-1.15, 1.6, 36.11], [-3.57, 8.36, 36.11], [-4.34, 7.26, 34.1], [-0.35, 2.71, 34.05], [-1.2, 1.49, 32.1], [-3.57, 8.29, 32.04], [1.69, 2.5, 30.24], [-0.62, 1.68, 29.72], [-1.41, 4.63, 45.8], [-3.69, 4.81, 46.51], [-4.34, 3.87, 44.34], [-0.37, 6.1, 44.2], [-1.16, 4.97, 42.18], [-3.59, 4.94, 42.23], [-4.35, 3.86, 40.18], [-0.37, 6.1, 40.18], [-1.15, 4.99, 38.14], [-3.57, 4.97, 38.14], [-4.35, 3.86, 36.11], [-0.37, 6.1, 36.11], [-1.2, 4.98, 34.08], [-3.61, 4.96, 34.09], [-4.29, 3.86, 32.02], [-0.36, 6.11, 32.1], [-0.96, 5.89, 29.74], [-3.24, 5.15, 30.2]], "largest_force_eV_per_A": 0.018}, "run_times": ["structure search with the learned potential PET-MAD and D3 (120 atoms): 439 s on 16 vCPUs (AMD EPYC).", "r²SCAN+rVV10 potentials and edges of a bulk crystal in our DFT code, 2 runs (2 atoms): 4 to 6 s each on 16 vCPUs (AMD EPYC, Intel Xeon).", "HSE06 band edges of a bulk crystal in our DFT code, 2 runs (2 atoms): 6 to 7 s each on 16 vCPUs (AMD EPYC, Intel Xeon).", "r²SCAN+rVV10 relaxation of a slab in our DFT code, 3 runs (36 to 120 atoms): 24 to 96 s each on 16 vCPUs (AMD EPYC).", "r²SCAN+rVV10 single point of a slab in our DFT code, 3 runs (36 to 120 atoms): 26 to 75 s each on 16 vCPUs (AMD EPYC, Intel Xeon)."]}